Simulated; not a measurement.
{"reaction": "SnCl2 + SiH3 → SnCl + SiH3Cl", "what": "Abstraction in the gas: SiH3 takes Cl from Sn.", "about": "One reaction of two uncharged molecules in the gas. The first is a precursor for atomic layer or chemical vapour deposition, a fragment of one or the product of its earlier exchanges, and the other a co-reactant, etchant, by-product or radical that it may meet. Such reactions run where doses overlap, and are only analogues of those on a surface. The reaction was listed by rule, so the same pair may react faster in another way, and its molecules may never have been made. Each is taken as a monomer, though some, such as BH3 and many of Al's, dimerise. Formulas show which atoms are joined, and no multiple bonds.", "method": {"program": "PySCF 2.15.1, in Gaussian basis sets with density fitting. Elements beyond Kr have scalar-relativistic core potentials, and lighter ones no relativity.", "search": "The learned potential OrbMol-v2 searched each molecule's shapes, conformers and spins. It sought the path from random guesses with the bonds half made, and by drawing the free molecules together, and followed each saddle down on both sides. Isomers of one complex are taken to interconvert freely.", "structures": "The lowest few forms of each molecule and the lowest path's saddles were relaxed in ωB97X-D3(BJ), in def2-TZVP with def2-SVP on C and H. So were that path's intermediates, and the reactants' complex and the deepest one where the potential binds them by over 34 kJ/mol, in one whole spin. That functional also gave the harmonic vibrations (by finite differences), the dipoles, the Mayer bond orders and the Hirshfeld charges, whose free atoms are spherical, spin-restricted Hartree–Fock ones.", "energies": "Single points on those structures in def2-TZVPD, with no counterpoise correction. ωB97M-V is the main method, and each molecule has the spin that is lowest in it. Open shells are unrestricted, and so is a singlet saddle, pair's complex or molecule with a partly filled d shell, where ωB97X-D3(BJ) finds that lower. Those states were tested for stability only in that functional, from which the others start. The d⁰ molecules of Cr, Ru and Os were tested too, unless a doubt says otherwise, but are taken as open shells only where all four functionals prefer that by 8 kJ/mol or more, since exact exchange favours it. Other singlet molecules are restricted and untested. r²SCAN has no exact exchange, and usually puts barriers too low. Spin–orbit coupling is left out, but for the levels of free O, OH and halogen atoms, which are from separate first-order PBE0 runs in our DFT code.", "CCSD(T)": "On restricted Hartree–Fock orbitals with a frozen core, in def2-TZVPP, plus MP2's change on going to def2-QZVPP. It isn't extrapolated to a complete basis. Transition metals' outer s and p shells, and the d shells of Ga to Br and In to I, are correlated in these valence bases with no counterpoise correction, which overbinds their saddles and complexes (by up to 26 kJ/mol, or 39%, in a few tests in MP2).", "thermal_terms": "Ideal gases at 1 bar, of rigid rotors with unscaled harmonic vibrations, each in one conformer. The entropy of modes under about 100 cm⁻¹ is damped by Grimme's formula. All the methods share these terms.", "rates": "Transition-state theory from the free reactants over each saddle, with Eckart's tunnelling. That is in series with their meeting, as hard spheres 5 Å across, and with the products' parting, by detailed balance with such a meeting (or for a single product, with its falling apart at kT/h). They're forward rates, in the limit of high pressure, with any complex in a steady state. An error of 10 kJ/mol changes one eightfold at 300 °C. The shared entropies' error can be tenfold too, and isn't in the spread."}, "known_errors": ["Against measurements on small molecules, ωB97M-V missed three of our five marks. Its reaction enthalpies are off by 7 kJ/mol on average (8%) in 27 cases with no transition metal, which passed, and by 20 (24%) in 14 with one, which missed. Its 16 rates of abstraction are off threefold on average, which passed. Its 12 other rates are off twentyfold, and their changes between like cases by 106%, which missed. The worst are its only two of transition metals: Ti(NMe2)4 with NH3 is ten million times too slow, for no known reason, and Fe(CO)4 with H2, which changes spin, 20,000 times too fast. Its 20 activation energies are off by 7 kJ/mol (42%), which missed. In that order CCSD(T), which lacks that Ti case, is off by 6%, 16%, elevenfold, eightfold and 21%. Four more cases have no calculated rate. Nearly all the rates are of silanes and germanes, and none is of Mo, W, Ru, Rh or Ir, nor of an exchange between centres, a silylation, an addition to an oxo or a transfer of O.", "In 47 random cases with a rate, most of them small, a separate search from other random starts gave one over ten times higher in 1 (2%), by 300,000 times, and over ten times lower in 2.", "DFT refines only the potential's lowest saddle for a stage, unless that fails. "], "molecules": {"SnCl2": {"spin": "singlet", "reacting_bonds": ["Sn–Cl 2.35 Å, order 1.01"], "charges_e": ["Sn +0.49"], "dipole_D": 3.31, "symmetry_number": 2}, "SiH3": {"spin": "doublet", "dipole_D": 0.01, "symmetry_number": 3}, "SnCl": {"spin": "doublet", "charges_e": ["Sn +0.26"], "dipole_D": 2.7, "symmetry_number": 1}, "SiH3Cl": {"spin": "singlet", "reacting_bonds": ["Si–Cl 2.05 Å, order 1.13"], "charges_e": ["Si +0.34"], "dipole_D": 1.34, "symmetry_number": 3}}, "reaction_enthalpy_at_298_K_kJ_mol": {"ωB97M-V": -65.6, "PW6B95-D3(BJ)": -52.0, "PBE0-D3(BJ)": -49.6, "r²SCAN-D4": -42.4, "CCSD(T)": -55.4, "range": "23.2 kJ/mol, 44% of their mean size", "signs": "agree"}, "of_which_zero_point_kJ_mol": 10.4, "reaction_entropy_at_298_K_J_mol_K": -17.6, "ωB97M-V_reaction_free_energy_at_1_bar_kJ_mol": {"100 °C": -59.1, "200 °C": -57.3, "300 °C": -55.4, "400 °C": -53.6}, "paths": [{"whole_spin": "doublet", "tries": 312, "path": "The lowest found. A lower one may exist.", "stages": [{"saddle_between": "the reactants' complex and the products' complex, by descents in DFT", "imaginary_mode_cm-1": "199i", "enthalpy_over_the_free_reactants_at_298_K_kJ_mol": {"ωB97M-V": -37.7, "PW6B95-D3(BJ)": -42.9, "PBE0-D3(BJ)": -44.7, "r²SCAN-D4": -41.2, "CCSD(T)": -29.7, "range": "15.0 kJ/mol, 38% of their mean size", "signs": "agree"}, "of_which_zero_point_kJ_mol": 9.7, "entropy_at_298_K_J_mol_K": -148.3, "parting": ["Sn–Cl 2.60 Å, order 0.50"], "forming": ["Si–Cl 2.34 Å, order 0.66"], "other_bonds_between_the_two": ["Sn–Si 2.81 Å, order 0.55"], "charge_on_the_first_reactants_atoms_e": -0.04, "spin_on_them": 0.66, "structure_Å": "Sn 0.00 0.00 0.00; Cl 2.14 0.76 0.65; Cl 0.74 -2.49 -0.09; Si -0.11 -1.96 2.02; H -1.54 -2.35 1.89; H 0.05 -0.84 3.00; H 0.69 -3.06 2.58"}], "lowest_complexes_found": [{"what": "the reactants' complex", "enthalpy_over_the_free_reactants_at_298_K_kJ_mol": {"ωB97M-V": -87.5, "PW6B95-D3(BJ)": -81.0, "PBE0-D3(BJ)": -89.6, "r²SCAN-D4": -84.6, "range": "8.6 kJ/mol, 10% of their mean size", "signs": "agree"}, "entropy_at_298_K_J_mol_K": -138.6, "parting": ["Sn–Cl 2.34 Å, order 0.98"], "forming": ["Si–Cl 3.92 Å, order 0.04"], "other_bonds_between_the_two": ["Sn–Si 2.58 Å, order 0.85"], "charge_on_the_first_reactants_atoms_e": -0.08, "spin_on_them": 0.77}]}], "rates": {"°C": [100, 200, 300, 400], "log10_rate_constant_cm3_per_molecule_and_s": {"ωB97M-V": [-9.5, -10.0, -10.5, -10.9], "PW6B95-D3(BJ)": [-9.4, -9.6, -10.1, -10.5], "PBE0-D3(BJ)": [-9.4, -9.5, -10.0, -10.4], "r²SCAN-D4": [-9.4, -9.7, -10.2, -10.7], "CCSD(T)": [-10.1, -10.8, -11.2, -11.5], "range": [0.7, 1.3, 1.2, 1.1]}, "ωB97M-V_log10_chance_per_collision": [-0.1, -0.7, -1.3, -1.7], "ωB97M-V_limited_at_300_°C_by": "a saddle", "ωB97M-V_tunnelling_factor_at_the_highest_saddle": [1.0, 1.0, 1.0, 1.0]}, "doubts": ["Some of these results are doubtful; see the notes after them."], "notes_on_the_results": {"doubts": ["Its highest saddle lies below the free reactants in electronic energy, where transition-state theory overstates the rate. No barrier was sought on the way into the complex before it."]}, "run_times": ["search over shapes, conformers and spins, with the learned potential OrbMol-v2, 4 runs (2 to 5 atoms): 9 to 12 s each on 4 vCPUs (AMD EPYC).", "ωB97X-D3(BJ) relaxations and vibrations, and single points in four functionals, in PySCF, 4 runs (2 to 5 atoms): 22 to 57 s each on 4 vCPUs (AMD EPYC).", "search for a reaction's path, with the learned potential OrbMol-v2, 2 runs (7 atoms): 83 to 319 s each on 16 vCPUs (AMD EPYC, Intel Xeon).", "ωB97X-D3(BJ) saddle search and vibrations, and single points in four functionals, in PySCF (7 atoms): 853 s on 8 vCPUs (Intel Xeon).", "ωB97X-D3(BJ) relaxation of a complex, its vibrations, and single points in four functionals, in PySCF (7 atoms): 247 s on 8 vCPUs (Intel Xeon).", "CCSD(T) in a triple-zeta basis, and MP2 in that and a quadruple-zeta one, in PySCF (7 atoms): 1,307 s on 8 vCPUs (AMD EPYC).", "CCSD(T) in a triple-zeta basis, and MP2 in that and a quadruple-zeta one, in PySCF, 4 runs (2 to 5 atoms): 16 to 63 s each on 4 vCPUs (AMD EPYC)."]}